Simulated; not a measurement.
{"material": "P4mm BaTiO₃(110) on Fm-3m Rb₂Se(110)", "family": "junctions of semiconductors and insulators", "design": {"substrate": "Rb2Se", "film": "BaTiO3", "fit": 1}, "method": "One abrupt interface between two stoichiometric slabs in vacuum, at 0 K, with the film strained to the substrate. Indices are on the axes of each space group's standard setting. Each crystal was relaxed beforehand in r²SCAN+rVV10 in VASP. The learned potential PET-MAD ranked its faces and endings, and with D3 chose the arrangement, and but for magnetic metals and some other magnets set the film's thinning and inner displacements and each slab's far face, which DFT holds as they are. r²SCAN+rVV10 in our DFT code (PAW, 480 eV, dipole correction) relaxed up to 6 Å on each side of the interface, and the same atoms of each slab alone, for up to three pairs of endings. The values are those of the pair with the highest work of separation less the cost of its two cuts, which is the potential's less what the bare slabs gain in DFT. Band edges are those of the unstrained bulk crystals in HSE06, plus any spin–orbit shift from r²SCAN in VASP, lined up by the atoms' potentials in each slab's middle, and followed to the interface along any field there.", "check_against_measurements": {"summary": "The valence offsets were compared with published measurements on 103 pairs, whatever face was measured, and the conduction offsets on 40, many of them derived from measured gaps. They were 0.91 and 0.93 eV off (root mean square). Half of the valence offsets were within 0.38 eV, but 19 missed by over 1 eV, and the worst by 3.9 eV. Sorted afterwards, those with a face that is said to be made neutral by a partly filled plane, or with a warning of a field, did no better than predicting no change, and those with a gap of over 6 eV were about 1.2 eV off. The work and the dipole are unchecked. About a fifth of the library was added after this comparison: most of its magnets, ordered alloys and semimetals, every crystal of over 24 atoms, and those with Pr, Nd or a noble gas.", "properties": {"valence offset": {"bar": "missed, with a mean error in a change of 0.92 eV, against a bar of 0.35 and 1.76 for predicting no change", "least_change_taken_as_resolved": "0.95 eV"}, "conduction offset": {"bar": "missed, with a mean error in a change of 0.70 eV, against a bar of 0.35 and 1.42 for predicting no change", "least_change_taken_as_resolved": "0.95 eV"}}}, "known_limit": "Our DFT code often warns that a k-mesh, which is shifted off Γ, lacks the crystal's symmetry. For 107 bulk crystals with that warning, the HSE06 gaps were within 0.1 eV of VASP's. Its effect on the slabs is untested.", "warnings": ["Nothing tests how far the two crystals would react in time, or whether this interface could be grown. Other faces, endings or oxygen contents can give very different values."], "caution": "Some of these results are doubtful; see the notes after them.", "substrate": {"formula": "Rb2Se", "space_group": "Fm-3m", "lattice_lengths_A": [7.993, 7.993, 7.993], "face": "(110)", "cells_in_the_ending": 1, "outer_planes_before_relaxing": "Rb₂Se, Rb₂Se at 2.8 Å", "on_the_relaxed_bare_face": "each element's outermost atom lies at a depth of 0.0 Å for Rb and 0.2 Å for Se", "hse06_gap_eV": 2.63, "r2scan_rvv10_gap_without_spin_orbit_coupling_eV": 2.12, "spin_orbit_coupling_included": true, "bare_ionisation_energy_eV": 4.11, "bare_electron_affinity_eV": 1.48}, "film": {"formula": "BaTiO3", "space_group": "P4mm", "lattice_lengths_A": [3.976, 3.976, 4.038], "face": "(110)", "cells_in_the_ending": 1, "outer_planes_before_relaxing": "O, BaTiO at 1.4 Å, O₂ at 2.8 Å (the cut goes through a plane of O₂, and leaves it partly filled, with O)", "on_the_relaxed_bare_face": "each element's outermost atom lies at a depth of 0.0 Å for O, 1.0 Å for Ba and 1.2 Å for Ti", "note": "The lattice lengths are the unstrained crystal's, and the bare levels the strained film's.", "hse06_gap_eV": 3.28, "r2scan_rvv10_gap_without_spin_orbit_coupling_eV": 2.21, "spin_orbit_coupling_included": true, "bare_ionisation_energy_eV": 6.9, "bare_electron_affinity_eV": 3.62}, "fit": "2 cells of BaTiO₃(110) on 1 of Rb₂Se(110), with [1-10] along [1-10], in 45.2 Å² and 91 atoms; the film is strained by +0.5% and −1.0% in the plane and +1.0% along its normal", "values": {"valence_offset_eV": -1.75, "conduction_offset_eV": -1.09, "work_of_separation_J_per_m2": 0.79, "shortest_distance_across_A": 2.77, "interface_dipole_eV": 1.05, "alignment": "staggered (type II), with the lower conduction edge in BaTiO₃ and the higher valence edge in Rb₂Se"}, "standard_errors": {}, "definitions": {"valence_offset_eV": "The film's valence edge less the substrate's.", "conduction_offset_eV": "The film's conduction edge less the substrate's.", "work_of_separation_J_per_m2": "The energy to part the interface into two relaxed slabs, with the film still strained.", "shortest_distance_across_A": "The shortest distance between an atom of the substrate and one of the film.", "interface_dipole_eV": "How far joining raises the film's levels against the substrate's, from where a common vacuum level puts them."}, "search": ["the learned potential PET-MAD, with D3's dispersion, relaxed 32 placings, and has a work of separation of 0.85 J/m² for this one", "Rb₂Se ends, before relaxing and in one cell of its face, in Rb₂Se, Rb₂Se at 2.8 Å", "BaTiO₃ ends, before relaxing and in one cell of its face, in O, BaTiO at 1.4 Å, O₂ at 2.8 Å (the cut goes through a plane of O₂, and leaves it partly filled, with O)"], "other_endings": [], "bonding": "shortest distance across 2.77 Å (O–Rb, the film's atom first); contacts within 1.17 times their covalent radii and 0.7 Å of both atoms' shortest: O–Rb 13.3 per nm² at 2.77–3.30 Å, Ba–Se 4.4 per nm² at 3.53–3.54 Å", "structure": {"cell_A": [[5.652, 0.0, 0.0], [0.0, 7.993, 0.0], [0.0, 0.0, 51.2]], "symbols": "Rb Rb Se Rb Rb Se Rb Rb Se Rb Rb Se Rb Rb Se Rb Rb Se Rb Rb Se O Ba Ti O O O Ba Ti O O O Ba Ti O O O Ba Ti O O O Ba Ti O O O Ba Ti O O O Ba Ti O O O Ba Ti O O O Ba Ti O O O Ba Ti O O O Ba Ti O O O Ba Ti O O O Ba Ti O O O Ba Ti O O", "substrate_atoms": 21, "positions_from_the_learned_potential_A": [[2.82, 1.88, 6.51], [2.82, 6.1, 6.51], [5.64, 7.99, 6.72], [5.65, 5.97, 9.42], [5.65, 2.02, 9.42], [2.82, 4.0, 9.27], [2.83, 2.0, 12.2], [2.83, 5.99, 12.2], [0.0, 0.0, 12.2], [0.0, 5.99, 15.02], [0.0, 2.0, 15.02], [2.83, 4.0, 15.02], [2.83, 2.0, 17.85], [2.83, 5.99, 17.85], [0.0, 0.0, 17.85], [5.64, 5.98, 20.72], [5.64, 1.98, 20.73], [2.82, 3.99, 20.57], [2.82, 1.92, 23.38], [2.84, 6.0, 23.4], [5.47, 7.98, 23.61], [2.31, 7.96, 44.69], [0.91, 5.98, 43.66], [3.51, 7.99, 43.43], [3.87, 1.95, 43.51], [5.29, 7.95, 42.17], [2.39, 7.95, 42.02], [3.72, 5.99, 40.65], [0.8, 0.05, 40.72], [0.94, 1.93, 40.71], [2.38, 7.95, 39.24], [5.2, 7.95, 39.3], [0.87, 5.99, 37.85], [3.62, 0.05, 37.85], [3.79, 1.92, 37.85], [5.2, 7.95, 36.4], [2.38, 7.95, 36.46], [3.7, 5.99, 35.01], [0.8, 0.05, 35.01], [0.96, 1.92, 35.01], [2.38, 7.95, 33.56], [5.2, 7.95, 33.62], [0.87, 5.99, 32.17], [3.62, 0.05, 32.17], [3.79, 1.92, 32.17], [5.2, 7.95, 30.69], [2.38, 7.95, 30.78], [3.72, 6.0, 29.35], [0.82, 0.05, 29.32], [0.95, 1.93, 29.31], [2.43, 7.96, 27.97], [5.31, 7.95, 27.86], [0.87, 6.03, 26.4], [3.59, 0.02, 26.53], [3.86, 1.99, 26.48], [2.4, 7.95, 25.31], [2.31, 3.96, 44.69], [0.91, 1.98, 43.66], [3.51, 3.99, 43.43], [3.87, 5.95, 43.51], [5.29, 3.95, 42.17], [2.39, 3.96, 42.02], [3.72, 1.99, 40.65], [0.8, 4.05, 40.72], [0.94, 5.92, 40.71], [2.38, 3.95, 39.24], [5.2, 3.95, 39.3], [0.87, 2.0, 37.85], [3.62, 4.04, 37.85], [3.79, 5.92, 37.85], [5.2, 3.95, 36.4], [2.38, 3.95, 36.46], [3.7, 2.0, 35.01], [0.8, 4.04, 35.01], [0.96, 5.92, 35.01], [2.38, 3.95, 33.56], [5.2, 3.95, 33.62], [0.87, 2.0, 32.17], [3.62, 4.04, 32.17], [3.79, 5.92, 32.17], [5.19, 3.95, 30.69], [2.37, 3.95, 30.78], [3.72, 1.99, 29.36], [0.79, 4.04, 29.31], [0.94, 5.92, 29.31], [2.37, 3.96, 27.98], [5.27, 3.95, 27.85], [0.87, 1.93, 26.4], [3.5, 3.99, 26.6], [3.86, 5.9, 26.48], [2.34, 3.95, 25.25]], "relaxed_positions_A": [[2.82, 1.88, 6.51], [2.82, 6.1, 6.51], [5.64, 7.99, 6.72], [5.65, 5.97, 9.42], [5.65, 2.02, 9.42], [2.82, 4.0, 9.27], [2.83, 2.0, 12.2], [2.83, 5.99, 12.2], [0.0, 0.0, 12.2], [0.0, 5.99, 15.02], [0.0, 2.0, 15.02], [2.83, 4.0, 15.02], [2.83, 2.0, 17.85], [2.83, 5.99, 17.85], [0.0, 0.0, 17.85], [5.64, 6.0, 20.7], [5.64, 1.98, 20.7], [2.82, 3.99, 20.6], [2.81, 1.92, 23.38], [2.83, 6.01, 23.39], [5.46, 7.98, 23.64], [2.32, 7.96, 44.68], [0.92, 5.98, 43.65], [3.52, 7.99, 43.42], [3.88, 1.96, 43.51], [5.3, 7.95, 42.16], [2.4, 7.96, 42.01], [3.73, 5.99, 40.65], [0.81, 0.05, 40.71], [0.95, 1.93, 40.7], [2.39, 7.95, 39.24], [5.21, 7.95, 39.29], [0.88, 6.0, 37.84], [3.63, 0.05, 37.84], [3.79, 1.93, 37.84], [5.21, 7.95, 36.4], [2.39, 7.95, 36.45], [3.71, 6.0, 35.0], [0.8, 0.05, 35.0], [0.97, 1.93, 35.0], [2.39, 7.95, 33.56], [5.21, 7.95, 33.61], [0.88, 6.0, 32.16], [3.63, 0.05, 32.16], [3.79, 1.93, 32.16], [5.2, 7.95, 30.7], [2.38, 7.95, 30.78], [3.73, 6.0, 29.35], [0.83, 0.05, 29.32], [0.95, 1.93, 29.31], [2.43, 7.96, 27.97], [5.31, 7.95, 27.86], [0.88, 6.04, 26.39], [3.6, 0.01, 26.54], [3.86, 2.0, 26.51], [2.41, 7.96, 25.31], [2.32, 3.96, 44.68], [0.92, 1.98, 43.65], [3.52, 3.99, 43.42], [3.88, 5.95, 43.51], [5.3, 3.96, 42.16], [2.4, 3.96, 42.01], [3.73, 2.0, 40.65], [0.81, 4.05, 40.71], [0.95, 5.93, 40.7], [2.39, 3.96, 39.24], [5.21, 3.96, 39.29], [0.88, 2.0, 37.84], [3.63, 4.05, 37.84], [3.79, 5.92, 37.84], [5.21, 3.96, 36.4], [2.39, 3.96, 36.45], [3.71, 2.0, 35.0], [0.8, 4.05, 35.0], [0.97, 5.92, 35.0], [2.39, 3.96, 33.56], [5.21, 3.96, 33.61], [0.88, 2.0, 32.16], [3.63, 4.05, 32.16], [3.79, 5.92, 32.16], [5.19, 3.96, 30.7], [2.37, 3.96, 30.78], [3.73, 1.99, 29.35], [0.8, 4.05, 29.31], [0.95, 5.93, 29.31], [2.37, 3.96, 27.99], [5.27, 3.96, 27.85], [0.88, 1.93, 26.4], [3.51, 3.99, 26.6], [3.86, 5.91, 26.5], [2.33, 3.96, 25.27]], "largest_force_eV_per_A": 0.014}, "notes_on_the_results": {"warnings": ["In the slab of BaTiO₃, the elements' potentials have shifted from the bulk's by amounts that differ by 0.29 eV, and their mean places its edges.", "BaTiO₃'s bare levels, and so the dipole, are those of its partly filled plane, and may be far from a real surface's. So may the line-up, where the crystals hardly bond."]}, "run_times": ["structure search with the learned potential PET-MAD and D3 (91 atoms): 323 s on 16 vCPUs (AMD EPYC).", "r²SCAN+rVV10 potentials and edges of a bulk crystal in our DFT code, 2 runs (3 to 5 atoms): 5 to 7 s each on 16 vCPUs (AMD EPYC, Intel Xeon).", "HSE06 band edges of a bulk crystal in our DFT code, 2 runs (3 to 5 atoms): 5 to 14 s each on 16 vCPUs (AMD EPYC, Intel Xeon).", "r²SCAN+rVV10 relaxation of a slab in our DFT code, 3 runs (21 to 91 atoms): 21 to 303 s each on 16 vCPUs (AMD EPYC, Intel Xeon).", "r²SCAN+rVV10 single point of a slab in our DFT code, 3 runs (21 to 91 atoms): 13 to 141 s each on 16 vCPUs (AMD EPYC, Intel Xeon)."]}